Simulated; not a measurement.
{"property": "ideal tensile strength", "host": "ZrS2", "host_structure": "1T", "load": "tension along [0 0 0 1]", "series": ["Ideal strengths of 1T-ZrS2", "The ideal strength of 1T crystals in tension along [0 0 0 1]"], "definition": "The crystal is stretched along [0 0 0 1], which is z, with its atoms and the other five stresses relaxed. The x axis is along [2 -1 -1 0]. The ideal strength is the first peak of the true stress against the engineering strain, along a path that keeps the cell's periodicity and the symmetry that the load leaves. It is an upper bound for a crystal with no defects, and real ones usually fail far below it.", "method": "r²SCAN+rVV10, rev-vdW-DF2 and optB88-vdW each relaxed the crystal and followed its own path, in VASP 6.6.1 (a patched build), in a cell of 3 atoms with 1,944 k-points and Gaussian smearing of 0.1 eV. All values are from plane waves to 600 eV and the PAW datasets Zr_sv_GW and S_h. Stresses were corrected for the basis's Pulay stress. An optimiser of ours relaxed whatever the load's symmetry leaves free, until what was left should change the stress by about 1% or 0.02 GPa, though a point, even the peak, can be some 6% high where the crystal is about to give way. The highest point was then nudged, within that symmetry, and relaxed again more tightly. A fall of under 2% or 0.03 GPa isn't counted as a peak. The peak is the highest calculated point, so its strain can be off by half a step, and its stress can be about 2% low. The runs had no spin. r²SCAN+rVV10's path was tested near its highest stress, and further back if it was unstable there. The test took the phonons by finite displacements (Phonopy), at the 8 wavevectors of a supercell of 24 atoms with 36 k-points, and long waves in every direction from the elastic constants under that stress. It misses instabilities at other wavevectors, and any that has healed by that strain. Wavevectors are in the conventional cell's reciprocal vectors. Gaps are those on the k-mesh. There is no spin–orbit coupling, zero-point motion or temperature.", "known_errors": "On the cases calculated so far, the main method missed its check against published measurements, most of them taken from abstracts or at second hand: the limit in tension should be at least the strength of the best whiskers, nanowires and sheets, and was 2.4 times that at the median of 31 axes. But it was over 10% below in 5, mostly fcc metals along [1 1 0], whose measurements are themselves doubtful. Over all, the order was right in 84% of the pairs whose measurements differ by over 30%. In a sample of cases, a finer k-mesh with less smearing moved most peaks by under 1%, but several metals' by up to 7%. Where a curve pauses, the mesh can also decide whether that pause counts as the first peak, and so change the value severalfold. Single points in a second code, our DFT code, on the same structures gave most peak stresses within 2%, and all over 1 GPa within 6%. ", "peak_stress_GPa": {"r2SCAN+rVV10": 1.48}, "strain_at_the_peak_percent": {"r2SCAN+rVV10": 10.0, "rev-vdW-DF2": 11.1, "optB88-vdW": 12.5}, "how_the_path_ends": {"r2SCAN+rVV10, rev-vdW-DF2 and optB88-vdW": "The stress passes through a smooth peak."}, "earlier_instability": "In r²SCAN+rVV10 no tested phonon or long wave is clearly unstable at a strain of 8.8%, where the stress is 98% of its highest.", "peak_stress_over_modulus_under_this_load_r2SCAN+rVV10": 0.041, "unstrained_crystal": {"space_group": "P-3m1 (164)", "conventional_cell_to_which_the_indices_refer": {"r2SCAN+rVV10": {"a_ang": 3.676, "c_ang": 5.857, "gamma": 120.0}, "rev-vdW-DF2": {"a_ang": 3.656, "c_ang": 5.821, "gamma": 120.0}, "optB88-vdW": {"a_ang": 3.678, "c_ang": 5.863, "gamma": 120.0}}, "modulus_under_this_load_from_the_elastic_constants_r2SCAN+rVV10_GPa": 36, "the_same_from_a_parabola_through_the_path's_first_three_points_r2SCAN+rVV10_GPa": 34, "structure_r2SCAN+rVV10": {"cell_ang": [[3.676, 0.0, 0.0], [-1.838, 3.183, 0.0], [0.0, 0.0, 5.857]], "atoms_ang": ["Zr 0.000 0.000 0.000", "S 0.000 2.122 1.442", "S 1.838 1.061 4.415"]}}, "path_r2SCAN+rVV10": {"columns": ["strain_percent", "stress_GPa", "energy_meV_per_atom", "volume_change_percent", "strain_along_x_percent", "strain_along_y_percent", "the_Zr–S_bond_that_stretches_most_ang", "space_between_layers_ang", "gap_eV"], "rows": ["0.0 | 0.01 | 0.0 | 0.0 | 0.0 | 0.0 | 2.566 | 2.973 | 1.17", "1.0 | 0.33 | 0.2 | 0.9 | 0.0 | 0.0 | 2.566 | 3.028 | 1.21", "2.5 | 0.73 | 1.4 | 2.3 | -0.1 | -0.1 | 2.567 | 3.11 | 1.26", "5.0 | 1.16 | 4.9 | 4.7 | -0.1 | -0.1 | 2.567 | 3.251 | 1.36", "7.5 | 1.41 | 9.5 | 7.1 | -0.2 | -0.2 | 2.568 | 3.394 | 1.37", "8.8 | 1.46 | 12.0 | 8.4 | -0.2 | -0.2 | 2.568 | 3.467 | 1.38", "10.0 | 1.48 | 14.6 | 9.6 | -0.2 | -0.2 | 2.568 | 3.54 | 1.38", "12.5 | 1.45 | 19.9 | 12.2 | -0.1 | -0.1 | 2.568 | 3.688 | 1.4", "15.0 | 1.38 | 24.9 | 14.7 | -0.1 | -0.1 | 2.568 | 3.836 | 1.42"]}, "tests_of_stability_r2SCAN+rVV10": {"columns": ["strain_percent", "lowest_phonon", "stiffness_of_the_softest_long_wave_GPa"], "rows": ["8.8 | 0.45 THz at q = (0, 0, 0.5) | 1.3"]}, "at_the_highest_stress_r2SCAN+rVV10": {"space_group": "P-3m1 (164)", "stresses_xx_yy_zz_yz_xz_xy_GPa_tension_positive": [0.0, 0.0, 1.48, 0.0, 0.0, 0.0], "bonds_in_the_cell_with_their_lengths_unstrained_and_here_ang": ["6 Zr–S: 2.57 to 2.57"], "structure": {"cell_ang": [[3.67, 0.0, 0.0], [-1.835, 3.178, 0.0], [0.0, 0.0, 6.443]], "atoms_ang": ["Zr 0.000 0.000 0.000", "S 0.000 2.119 1.451", "S 1.835 1.059 4.992"]}}, "run_times": ["r²SCAN+rVV10 relaxation of the crystal, in VASP (3 atoms): 359 s on 16 vCPUs (AMD EPYC).", "r²SCAN+rVV10 relaxations along the path, in VASP (3 atoms): 1,006 s on 16 vCPUs (AMD EPYC).", "r²SCAN+rVV10 phonons and stiffness of the unstrained crystal, in VASP (24 atoms): 1,166 s on 32 vCPUs (AMD EPYC).", "r²SCAN+rVV10 phonons and stiffness of the strained crystal, in VASP (24 atoms): 1,695 s on 32 vCPUs (AMD EPYC).", "rev-vdW-DF2 relaxation of the crystal, in VASP (3 atoms): 169 s on 16 vCPUs (AMD EPYC).", "rev-vdW-DF2 relaxations along the path, in VASP (3 atoms): 697 s on 16 vCPUs (AMD EPYC).", "optB88-vdW relaxation of the crystal, in VASP (3 atoms): 114 s on 16 vCPUs (AMD EPYC).", "optB88-vdW relaxations along the path, in VASP (3 atoms): 472 s on 16 vCPUs (AMD EPYC)."]}